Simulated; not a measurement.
{"material": "Cmcm ZrSi(010) on P-4m2 InGaP₂(001) [zincblende (100)]", "family": "metals on semiconductors and insulators", "design": {"substrate": "InGaP2", "film": "ZrSi", "fit": 1}, "method": "One abrupt interface between two stoichiometric slabs in vacuum, at 0 K, with the film strained to the substrate. Indices are on the axes of each space group's standard setting. Each crystal was relaxed beforehand in r²SCAN+rVV10 in VASP. The learned potential PET-MAD ranked its faces and endings, and with D3 chose the arrangement, and but for magnetic metals and some other magnets set the film's thinning and inner displacements and each slab's far face, which DFT holds as they are. r²SCAN+rVV10 in our DFT code (PAW, 480 eV, dipole correction) relaxed up to 6 Å on each side of the interface, and the same atoms of each slab alone, for up to three pairs of endings. The values are those of the pair with the highest work of separation less the cost of its two cuts, which is the potential's less what the bare slabs gain in DFT. Band edges are those of the unstrained bulk crystals in HSE06, plus any spin–orbit shift from r²SCAN in VASP, lined up by the atoms' potentials in each slab's middle, and followed to the interface along any field there.", "check_against_measurements": {"summary": "The barriers were compared with published measurements on 249 pairs, whatever face was measured and with a pair's two barriers related by its measured gap, and were 0.45 eV off for electrons and 0.53 for holes (root mean square), with the largest misses on wide gaps. Their differences between two substrates under one metal beat predicting none, though for electrons only narrowly without the gaps of over 5 eV, but those between two metals on one substrate didn't: they were 0.44 eV off against 0.38, though 70% of those measured at 0.2 eV or more had the right sign. The works were compared with those of 62 pairs, mostly from liquid drops on ceramics or glass and then raised by 28% (the median by which the solid metals' calculated surface energies exceed their liquids' measured surface tensions), and were 0.76 J/m² too high on average, most of all on nitrides, SiC and diamond, and their differences were worse than predicting none (1.04 against 0.54 J/m²). The dipole is unchecked. Where two metals' barriers were calculated to differ by 0.65 eV or more, the measured difference was typically a third of that, so a ranking of metals is the calculation's, and may not hold in real contacts. The 25 electron barriers that were calculated at 0.6 eV or less, with 1.5 eV or more for holes, were 0.5 eV too low on average. About a fifth of the library was added after this comparison: most of its magnets, ordered alloys and semimetals, every crystal of over 24 atoms, and those with Pr, Nd or a noble gas. Eleven electron barriers with those metals, seven of them Cr's, were then 0.77 eV off, or 0.43 without Cr on BN, which was 2.2 eV too low. Three more were stopped unfinished.", "properties": {"electron barrier": {"bar": "missed, with an error in a change of substrate of 0.63 eV, against a bar of 0.40 and 1.31 for predicting no change", "least_change_taken_as_resolved": "0.65 eV"}, "hole barrier": {"bar": "missed, with an error in a change of substrate of 0.80 eV, against a bar of 0.40 and 1.71 for predicting no change", "least_change_taken_as_resolved": "0.8 eV"}}, "failed": {"a barrier's change between two metals on one substrate": "an error of 0.44 eV, against a bar of 0.40 and 0.38 for predicting no change", "work of separation": "an error in a change of 1.04 J/m², against a bar of 0.45 and 0.54 for predicting no change"}}, "warnings": ["Under this face, InGaP₂'s ordered cell has planes with unlike shares of In and Ga, where a random alloy's are alike. So its bare levels and the values belong to this ordering and ending, and needn't be the alloy's.", "InGaP₂ is a small ordered cell, which stands for a crystal whose mixed atoms are usually disordered. Its gap and band edges may differ from a random one's by a few tenths of an eV.", "Nothing tests how far the two crystals would react in time, or whether this interface could be grown. Other faces, endings or oxygen contents can give very different values."], "caution": "Some of these results are doubtful; see the notes after them.", "substrate": {"formula": "InGaP2", "space_group": "P-4m2", "lattice_lengths_A": [3.985, 3.985, 5.709], "face": "(001)", "cells_in_the_ending": 2, "outer_planes_before_relaxing": "Ga, P₂ at 1.3 Å, In₂ at 2.9 Å", "on_the_relaxed_bare_face": "each element's outermost atom lies at a depth of 0.0 Å for Ga, 0.1 Å for P and 1.7 Å for In", "hse06_gap_eV": 1.78, "r2scan_rvv10_gap_without_spin_orbit_coupling_eV": 1.39, "spin_orbit_coupling_included": true, "bare_ionisation_energy_eV": 5.34, "bare_electron_affinity_eV": 3.55}, "film": {"formula": "ZrSi", "space_group": "Cmcm", "lattice_lengths_A": [3.763, 9.933, 3.751], "face": "(010)", "cells_in_the_ending": 1, "outer_planes_before_relaxing": "Si, Zr at 0.7 Å, Zr at 2.7 Å", "on_the_relaxed_bare_face": "each element's outermost atom lies at a depth of 0.0 Å for Si and 0.5 Å for Zr", "note": "The lattice lengths are the unstrained crystal's, and the bare levels the strained film's.", "bare_work_function_eV": 4.54}, "fit": "9 cells of ZrSi(010) on 8 of InGaP₂(001), with [100] along [110], in 127.0 Å² and 236 atoms; the film is strained by +0.2% and −0.2% in the plane and +0.1% along its normal", "values": {"electron_barrier_eV": 0.8, "hole_barrier_eV": 0.98, "work_of_separation_J_per_m2": 1.13, "shortest_distance_across_A": 2.28, "interface_dipole_eV": 0.19}, "standard_errors": {}, "definitions": {"electron_barrier_eV": "The substrate's conduction edge less the Fermi level.", "hole_barrier_eV": "The Fermi level less the substrate's valence edge.", "work_of_separation_J_per_m2": "The energy to part the interface into two relaxed slabs, with the film still strained.", "shortest_distance_across_A": "The shortest distance between an atom of the substrate and one of the film.", "interface_dipole_eV": "How far joining raises the film's levels against the substrate's, from where a common vacuum level puts them."}, "search": ["the learned potential PET-MAD, with D3's dispersion, relaxed 32 placings of 2 pairs of endings, and has a work of separation of 1.27 J/m² for this one", "InGaP₂(001) is made neutral by a partly filled outer plane, and ends, before relaxing and in 2 cells of its face, in Ga, P₂ at 1.3 Å, In₂ at 2.9 Å", "ZrSi ends, before relaxing and in one cell of its face, in Si, Zr at 0.7 Å, Zr at 2.7 Å", "InGaP₂'s indices are on its ordered cell's axes, and its (001) is the (100) face of its parent zincblende"], "other_endings": ["in the same DFT with InGaP₂ ending in In, P₂ at 1.5 Å, Ga₂ at 2.9 Å, which ranks 0.17 J/m² behind: electron barrier 0.92 eV, hole barrier 0.86 eV, dipole +0.52 eV and work of separation 1.03 J/m², with a bare ionisation energy of 4.88 eV for InGaP₂ and Si–P nearest across (its joined cell's furthest atom, of P, moved 2.84 Å; less sure, for a rearranged joined cell and the start of a reaction or of mixing)"], "bonding": "shortest distance across 2.28 Å (Si–P, the film's atom first); contacts within 1.17 times their covalent radii and 0.7 Å of both atoms' shortest: Si–P 6.3 per nm² at 2.28–2.51 Å, Si–Ga 6.3 per nm² at 2.46–2.60 Å, Zr–P 7.9 per nm² at 2.65–3.02 Å, Zr–Ga 5.5 per nm² at 2.78–3.12 Å", "structure": {"cell_A": [[7.969, 7.969, 0.0], [-7.969, 7.969, 0.0], [0.0, 0.0, 50.4]], "symbols": "Ga P P In In P P Ga Ga P P In In P P Ga Ga P P In In P P Ga Ga P P In In P P Ga Ga P P In In P P Ga Ga P P In In P P Ga Ga P P In In P P Ga Ga P P In In P P Ga Ga P P In In P P Ga Ga P P In In P P Ga Ga P P In In P P Ga Ga P P In In P P Ga Ga P P In In P P Ga Ga P P In In P P Ga Ga P P In In P P Ga Ga P P In In P P Ga Si Zr Zr Si Si Zr Zr Si Si Zr Zr Si Si Zr Zr Si Si Zr Zr Si Si Zr Zr Si Si Zr Zr Si Si Zr Zr Si Si Zr Zr Si Si Zr Zr Si Si Zr Zr Si Si Zr Zr Si Si Zr Zr Si Si Zr Zr Si Si Zr Zr Si Si Zr Zr Si Si Zr Zr Si Si Zr Zr Si Si Zr Zr Si Si Zr Zr Si Si Zr Zr Si Si Zr Zr Si Si Zr Zr Si Si Zr Zr Si Si Zr Zr Si Si Zr Zr Si Si Zr Zr Si", "substrate_atoms": 128, "positions_from_the_learned_potential_A": [[-1.99, 5.98, 7.39], [1.99, 4.18, 7.48], [-1.99, 3.79, 7.48], [-0.0, 15.94, 9.12], [-0.0, 3.98, 9.12], [0.0, 5.97, 10.68], [-0.0, 1.99, 10.68], [-1.99, 5.98, 11.97], [-1.99, 1.99, 11.97], [1.99, 3.98, 13.28], [-1.99, 3.98, 13.28], [0.0, 0.0, 14.83], [0.0, 3.98, 14.83], [0.0, 5.98, 16.38], [0.0, 1.99, 16.38], [-1.99, 5.98, 17.68], [-1.99, 1.99, 17.68], [1.99, 3.98, 18.99], [-1.99, 3.98, 18.99], [0.0, 0.0, 20.54], [0.0, 3.98, 20.54], [0.0, 5.98, 22.09], [0.0, 1.99, 22.09], [-1.99, 5.98, 23.39], [-1.99, 1.99, 23.39], [2.0, 4.01, 24.68], [-1.94, 3.95, 24.65], [0.0, 0.02, 26.34], [0.01, 4.15, 26.27], [0.4, 5.97, 28.21], [0.33, 2.2, 27.86], [6.08, 9.24, 28.09], [-5.98, 9.96, 7.39], [-1.99, 8.16, 7.48], [-5.98, 7.78, 7.48], [3.98, 11.95, 9.12], [-3.99, 7.97, 9.12], [-3.98, 9.96, 10.68], [-3.99, 5.97, 10.68], [1.99, 1.99, 11.97], [-5.98, 5.98, 11.97], [-1.99, 7.97, 13.28], [-5.98, 7.97, 13.28], [-3.98, 3.98, 14.83], [-3.98, 7.97, 14.83], [-3.98, 9.96, 16.38], [-3.98, 5.98, 16.38], [1.99, 1.99, 17.68], [-5.98, 5.98, 17.68], [-1.99, 7.97, 18.99], [-5.98, 7.97, 18.99], [-3.98, 3.98, 20.54], [-3.98, 7.97, 20.54], [-3.98, 9.96, 22.09], [-3.98, 5.98, 22.09], [1.99, 1.99, 23.39], [-5.98, 5.98, 23.39], [-1.95, 7.96, 24.69], [-6.01, 7.95, 24.71], [4.01, 11.85, 26.15], [-3.96, 7.93, 26.2], [-4.11, 10.07, 27.75], [-2.97, 5.67, 27.56], [-4.98, 6.38, 28.3], [1.99, 9.96, 7.39], [5.98, 8.16, 7.48], [1.99, 7.78, 7.48], [-3.99, 11.95, 9.12], [3.98, 7.97, 9.12], [3.99, 9.96, 10.68], [3.98, 5.97, 10.68], [1.99, 9.96, 11.97], [1.99, 5.98, 11.97], [5.98, 7.97, 13.28], [1.99, 7.97, 13.28], [3.98, 3.98, 14.83], [3.98, 7.97, 14.83], [3.98, 9.96, 16.38], [3.98, 5.98, 16.38], [1.99, 9.96, 17.68], [1.99, 5.98, 17.68], [5.98, 7.97, 18.99], [1.99, 7.97, 18.99], [3.98, 3.98, 20.54], [3.98, 7.97, 20.54], [3.98, 9.96, 22.09], [3.98, 5.98, 22.09], [1.99, 9.96, 23.39], [1.99, 5.98, 23.39], [5.94, 7.94, 24.74], [1.85, 7.98, 24.69], [3.96, 4.16, 26.27], [3.83, 7.74, 26.19], [3.72, 9.87, 27.75], [5.76, 6.36, 28.5], [3.07, 6.04, 28.1], [-1.99, 13.95, 7.39], [1.99, 12.15, 7.48], [-1.99, 11.76, 7.48], [-0.0, 7.97, 9.12], [-0.0, 11.95, 9.12], [0.0, 13.94, 10.68], [-0.0, 9.96, 10.68], [5.98, 5.98, 11.97], [-1.99, 9.96, 11.97], [1.99, 11.95, 13.28], [-1.99, 11.95, 13.28], [0.0, 7.97, 14.83], [0.0, 11.95, 14.83], [-0.0, 13.95, 16.38], [-0.0, 9.96, 16.38], [5.98, 5.98, 17.68], [-1.99, 9.96, 17.68], [1.99, 11.95, 18.99], [-1.99, 11.95, 18.99], [0.0, 7.97, 20.54], [0.0, 11.95, 20.54], [-0.0, 13.95, 22.09], [-0.0, 9.96, 22.09], [5.98, 5.98, 23.39], [-1.99, 9.96, 23.39], [1.99, 11.96, 24.66], [-1.95, 12.0, 24.78], [-0.05, 8.05, 26.46], [0.1, 12.15, 26.33], [0.65, 14.06, 28.14], [0.49, 10.21, 27.91], [-2.09, 8.96, 28.2], [1.87, 10.28, 43.01], [4.53, 10.28, 42.5], [1.88, 10.28, 40.31], [4.53, 10.29, 39.71], [3.2, 11.61, 38.15], [3.2, 8.96, 37.48], [3.2, 11.61, 35.4], [3.2, 8.96, 34.72], [1.88, 10.28, 33.12], [4.53, 10.29, 32.54], [1.94, 10.19, 30.16], [4.64, 10.36, 29.83], [-3.44, 4.97, 43.01], [-0.78, 4.97, 42.5], [-3.44, 4.97, 40.31], [-0.78, 4.97, 39.71], [-2.11, 6.3, 38.15], [-2.11, 3.64, 37.48], [-2.11, 6.3, 35.4], [-2.11, 3.64, 34.72], [-3.43, 4.97, 33.15], [-0.77, 4.98, 32.54], [-3.43, 5.05, 30.34], [-0.81, 4.92, 29.8], [-0.78, 7.63, 43.01], [1.87, 7.63, 42.5], [-0.78, 7.63, 40.31], [1.87, 7.63, 39.71], [0.55, 8.96, 38.15], [0.55, 6.3, 37.48], [0.55, 8.96, 35.4], [0.55, 6.3, 34.72], [-0.78, 7.63, 33.16], [1.87, 7.61, 32.56], [-0.79, 7.58, 30.39], [1.88, 7.58, 29.86], [4.53, 7.63, 43.01], [7.19, 7.63, 42.5], [4.53, 7.63, 40.31], [7.19, 7.63, 39.71], [5.86, 8.96, 38.15], [5.86, 6.3, 37.48], [5.86, 8.96, 35.4], [5.86, 6.3, 34.72], [4.52, 7.64, 33.21], [7.16, 7.63, 32.58], [4.47, 7.62, 30.52], [7.12, 7.69, 29.94], [-0.78, 2.31, 43.01], [1.87, 2.31, 42.5], [-0.78, 2.32, 40.31], [1.87, 2.32, 39.71], [0.55, 3.64, 38.15], [0.55, 0.99, 37.48], [0.55, 3.64, 35.4], [0.55, 0.99, 34.72], [-0.78, 2.32, 33.19], [1.87, 2.31, 32.5], [-0.71, 2.31, 30.44], [1.92, 2.29, 29.65], [1.87, 4.97, 43.01], [4.53, 4.97, 42.5], [1.88, 4.97, 40.31], [4.53, 4.97, 39.71], [3.2, 6.3, 38.15], [3.2, 3.64, 37.48], [3.2, 6.3, 35.4], [3.2, 3.64, 34.72], [1.87, 4.96, 33.18], [4.53, 4.99, 32.56], [1.87, 4.94, 30.44], [4.51, 4.93, 29.86], [-0.78, 12.94, 43.01], [1.87, 12.94, 42.5], [-0.78, 12.94, 40.31], [1.87, 12.94, 39.71], [0.55, 14.27, 38.15], [0.55, 11.61, 37.48], [0.55, 14.27, 35.4], [0.55, 11.61, 34.72], [-0.78, 12.93, 33.17], [1.87, 12.95, 32.57], [-0.76, 13.01, 30.38], [1.91, 12.81, 29.92], [-6.1, 7.63, 43.01], [-3.44, 7.63, 42.5], [-6.09, 7.63, 40.31], [-3.44, 7.63, 39.71], [-4.77, 8.96, 38.15], [-4.77, 6.3, 37.48], [-4.77, 8.96, 35.4], [-4.77, 6.3, 34.72], [-6.1, 7.63, 33.2], [-3.45, 7.64, 32.59], [-6.16, 7.61, 30.51], [-3.52, 7.68, 29.96], [-3.44, 10.28, 43.01], [-0.78, 10.28, 42.5], [-3.44, 10.28, 40.31], [-0.78, 10.29, 39.71], [-2.11, 11.61, 38.15], [-2.11, 8.96, 37.48], [-2.11, 11.61, 35.4], [-2.11, 8.96, 34.72], [-3.43, 10.3, 33.18], [-0.76, 10.27, 32.51], [-3.45, 10.29, 30.41], [-0.79, 10.35, 29.79]], "relaxed_positions_A": [[-1.99, 5.98, 7.39], [1.99, 4.18, 7.48], [-1.99, 3.79, 7.48], [-0.0, 15.94, 9.12], [-0.0, 3.98, 9.12], [0.0, 5.97, 10.68], [-0.0, 1.99, 10.68], [-1.99, 5.98, 11.97], [-1.99, 1.99, 11.97], [1.99, 3.98, 13.28], [-1.99, 3.98, 13.28], [0.0, 0.0, 14.83], [0.0, 3.98, 14.83], [0.0, 5.98, 16.38], [0.0, 1.99, 16.38], [-1.99, 5.98, 17.68], [-1.99, 1.99, 17.68], [1.99, 3.98, 18.99], [-1.99, 3.98, 18.99], [0.0, 0.0, 20.54], [0.0, 3.98, 20.54], [0.0, 5.98, 22.09], [0.0, 1.99, 22.09], [-1.99, 5.98, 23.39], [-1.99, 1.99, 23.39], [2.0, 4.02, 24.7], [-1.91, 3.96, 24.64], [-0.01, 0.02, 26.36], [0.01, 4.2, 26.3], [0.47, 6.08, 28.32], [0.33, 2.22, 27.88], [6.09, 9.24, 28.17], [-5.98, 9.96, 7.39], [-1.99, 8.16, 7.48], [-5.98, 7.78, 7.48], [3.98, 11.95, 9.12], [-3.99, 7.97, 9.12], [-3.98, 9.96, 10.68], [-3.99, 5.97, 10.68], [1.99, 1.99, 11.97], [-5.98, 5.98, 11.97], [-1.99, 7.97, 13.28], [-5.98, 7.97, 13.28], [-3.98, 3.98, 14.83], [-3.98, 7.97, 14.83], [-3.98, 9.96, 16.38], [-3.98, 5.98, 16.38], [1.99, 1.99, 17.68], [-5.98, 5.98, 17.68], [-1.99, 7.97, 18.99], [-5.98, 7.97, 18.99], [-3.98, 3.98, 20.54], [-3.98, 7.97, 20.54], [-3.98, 9.96, 22.09], [-3.98, 5.98, 22.09], [1.99, 1.99, 23.39], [-5.98, 5.98, 23.39], [-1.94, 7.97, 24.69], [-6.03, 7.95, 24.71], [4.04, 11.86, 26.14], [-3.98, 7.9, 26.17], [-4.09, 9.99, 27.75], [-2.93, 5.71, 27.53], [-4.95, 6.33, 28.32], [1.99, 9.96, 7.39], [5.98, 8.16, 7.48], [1.99, 7.78, 7.48], [-3.99, 11.95, 9.12], [3.98, 7.97, 9.12], [3.99, 9.96, 10.68], [3.98, 5.97, 10.68], [1.99, 9.96, 11.97], [1.99, 5.98, 11.97], [5.98, 7.97, 13.28], [1.99, 7.97, 13.28], [3.98, 3.98, 14.83], [3.98, 7.97, 14.83], [3.98, 9.96, 16.38], [3.98, 5.98, 16.38], [1.99, 9.96, 17.68], [1.99, 5.98, 17.68], [5.98, 7.97, 18.99], [1.99, 7.97, 18.99], [3.98, 3.98, 20.54], [3.98, 7.97, 20.54], [3.98, 9.96, 22.09], [3.98, 5.98, 22.09], [1.99, 9.96, 23.39], [1.99, 5.98, 23.39], [5.94, 7.94, 24.74], [1.84, 7.97, 24.68], [3.98, 4.11, 26.31], [3.83, 7.75, 26.18], [3.81, 9.86, 27.71], [5.76, 6.4, 28.5], [3.12, 6.08, 28.13], [-1.99, 13.95, 7.39], [1.99, 12.15, 7.48], [-1.99, 11.76, 7.48], [-0.0, 7.97, 9.12], [-0.0, 11.95, 9.12], [0.0, 13.94, 10.68], [-0.0, 9.96, 10.68], [5.98, 5.98, 11.97], [-1.99, 9.96, 11.97], [1.99, 11.95, 13.28], [-1.99, 11.95, 13.28], [0.0, 7.97, 14.83], [0.0, 11.95, 14.83], [0.0, 13.95, 16.38], [0.0, 9.96, 16.38], [5.98, 5.98, 17.68], [-1.99, 9.96, 17.68], [1.99, 11.95, 18.99], [-1.99, 11.95, 18.99], [0.0, 7.97, 20.54], [0.0, 11.95, 20.54], [0.0, 13.95, 22.09], [0.0, 9.96, 22.09], [5.98, 5.98, 23.39], [-1.99, 9.96, 23.39], [2.02, 11.97, 24.66], [-1.94, 12.01, 24.79], [-0.05, 8.13, 26.47], [0.12, 12.13, 26.33], [0.72, 14.04, 28.13], [0.57, 10.23, 27.95], [-2.09, 8.9, 28.26], [1.83, 10.27, 43.07], [4.49, 10.27, 42.56], [1.83, 10.28, 40.37], [4.49, 10.28, 39.77], [3.16, 11.6, 38.21], [3.16, 8.95, 37.54], [3.16, 11.6, 35.46], [3.16, 8.95, 34.78], [1.83, 10.27, 33.16], [4.49, 10.27, 32.59], [1.9, 10.19, 30.23], [4.61, 10.34, 29.88], [-3.48, 4.96, 43.07], [-0.82, 4.96, 42.56], [-3.48, 4.96, 40.37], [-0.83, 4.96, 39.77], [-2.15, 6.29, 38.21], [-2.15, 3.63, 37.54], [-2.15, 6.29, 35.46], [-2.15, 3.63, 34.78], [-3.47, 4.96, 33.18], [-0.8, 4.99, 32.58], [-3.43, 5.02, 30.38], [-0.81, 4.93, 29.82], [-0.83, 7.62, 43.07], [1.83, 7.62, 42.56], [-0.82, 7.62, 40.37], [1.83, 7.62, 39.77], [0.5, 8.95, 38.21], [0.5, 6.29, 37.54], [0.5, 8.95, 35.46], [0.5, 6.29, 34.78], [-0.83, 7.63, 33.21], [1.83, 7.59, 32.58], [-0.85, 7.57, 30.45], [1.82, 7.56, 29.83], [4.49, 7.62, 43.07], [7.14, 7.62, 42.56], [4.49, 7.62, 40.37], [7.14, 7.62, 39.77], [5.82, 8.95, 38.21], [5.82, 6.29, 37.54], [5.82, 8.95, 35.46], [5.82, 6.29, 34.78], [4.47, 7.62, 33.25], [7.12, 7.61, 32.62], [4.41, 7.59, 30.54], [7.06, 7.68, 29.97], [-0.83, 2.3, 43.07], [1.83, 2.3, 42.56], [-0.82, 2.31, 40.37], [1.83, 2.31, 39.77], [0.5, 3.63, 38.21], [0.5, 0.98, 37.54], [0.5, 3.63, 35.46], [0.5, 0.98, 34.78], [-0.82, 2.32, 33.23], [1.82, 2.3, 32.53], [-0.76, 2.32, 30.49], [1.85, 2.23, 29.67], [1.83, 4.96, 43.07], [4.49, 4.96, 42.56], [1.83, 4.96, 40.37], [4.49, 4.96, 39.77], [3.16, 6.29, 38.21], [3.16, 3.63, 37.54], [3.16, 6.29, 35.46], [3.16, 3.63, 34.78], [1.83, 4.95, 33.23], [4.49, 4.98, 32.59], [1.85, 4.91, 30.5], [4.5, 4.89, 29.85], [-0.83, 12.93, 43.07], [1.83, 12.93, 42.56], [-0.82, 12.93, 40.37], [1.83, 12.93, 39.77], [0.5, 14.26, 38.21], [0.5, 11.6, 37.54], [0.5, 14.26, 35.46], [0.5, 11.6, 34.78], [-0.83, 12.92, 33.19], [1.83, 12.94, 32.61], [-0.8, 13.01, 30.38], [1.89, 12.8, 29.94], [-6.14, 7.62, 43.07], [-3.48, 7.62, 42.56], [-6.14, 7.62, 40.37], [-3.48, 7.62, 39.77], [-4.81, 8.95, 38.21], [-4.81, 6.29, 37.54], [-4.81, 8.95, 35.46], [-4.81, 6.29, 34.78], [-6.14, 7.63, 33.23], [-3.48, 7.63, 32.63], [-6.19, 7.57, 30.53], [-3.56, 7.66, 29.99], [-3.48, 10.27, 43.07], [-0.82, 10.27, 42.56], [-3.48, 10.28, 40.37], [-0.83, 10.28, 39.77], [-2.15, 11.6, 38.21], [-2.15, 8.95, 37.54], [-2.15, 11.6, 35.46], [-2.15, 8.95, 34.78], [-3.48, 10.28, 33.21], [-0.81, 10.27, 32.56], [-3.5, 10.27, 30.45], [-0.82, 10.33, 29.81]], "largest_force_eV_per_A": 0.037}, "notes_on_the_results": {"known_limit": "Against measurements of liquid metals on crystals with a gap, this method's works of separation did worse than predicting no change. They are those of ideal, clean faces, and can be many times the measured ones, above all on diamond, SiC and nitrides. ", "warnings": ["InGaP₂'s bare levels, and so the dipole, are those of its partly filled plane, and may be far from a real surface's. So may the line-up, where the crystals hardly bond.", "The joined cell has rearranged, moving an atom of P in InGaP₂ by 2.0 Å, and another search could end elsewhere."]}, "run_times": ["structure search with the learned potential PET-MAD and D3 (236 atoms): 340 s on 16 vCPUs (Intel Xeon).", "r²SCAN+rVV10 potentials and edges of a bulk crystal in our DFT code (4 atoms): 5 s on 16 vCPUs (AMD EPYC).", "HSE06 band edges of a bulk crystal in our DFT code (4 atoms): 8 s on 16 vCPUs (AMD EPYC).", "r²SCAN+rVV10 relaxation of a slab in our DFT code, 5 runs (108 to 236 atoms): 88 to 1,633 s each on 16 vCPUs (AMD EPYC, Intel Xeon).", "r²SCAN+rVV10 single point of a slab in our DFT code, 2 runs (236 atoms): 398 to 422 s each on 60 vCPUs (Intel Xeon).", "r²SCAN+rVV10 single point of a slab in our DFT code, 3 runs (108 to 128 atoms): 112 to 178 s each on 16 vCPUs (AMD EPYC)."]}